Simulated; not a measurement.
{"formula": "SrYCuS3", "space_group": "Pnma", "property": "phonon spectrum", "method": {"name": "harmonic phonons by finite displacements in r²SCAN", "program": "The DFT code for the forces and phonopy 4.13 for the interpolation, with our own scripts for the force constants and sums", "known_error": "In our tests of r²SCAN on insulators without moments, the highest optical frequency at Γ, without any longitudinal shift, was typically 1.3% from the measured one (91 crystals) and the entropy at 298 K 1.2% (62), with nine in ten within about 6 and 4%, but one soft polar mode was 30% too low."}, "notes": ["The force constants are from frozen waves at 8 distinct wavevectors, on a superlattice that is at least 7 Å across.", "The LO–TO splitting is from Born charges and ε∞ found by perturbation theory with r²SCAN.", "The optical frequencies at Γ are without the shift of the longitudinal modes.", "On a superlattice under 10 Å across the displacements may be off by 5% or more, since it has few of the long waves on which they rest.", "The sums over the modes are given whether or not the crystal survives to each temperature, and leave out anharmonicity and thermal expansion.", "An instability between the calculated wavevectors could be missed, as could a weak one to a uniform strain.", "The Debye temperature is that of a Debye spectrum with the same mean frequency, and can lie far from the usual one, which rests on the sound waves.", "The dispersion's lines are in the reciprocal axes of the conventional cell, and run from Γ up to the wave that doubles the primitive cell. A point with * is interpolated, which is least sure for the lowest branches, and can make a real mode imaginary. At ζ = 0 the longitudinal modes have their shift for that direction. On a superlattice under 10 Å across, a low mode with * can be off by half or more, as one was in our test of HfVGe.", "Wavevectors q are in the reciprocal axes of the conventional cell.", "The remaining notes are on the crystal's structure and ground state.", "r²SCAN puts Cu's and Ag's filled d levels too high, so such a compound's gap is typically 0.6 to 1.1 eV too narrow, and can close."], "values": {"has_imaginary_modes": false, "highest_frequency_cm-1": 317, "optical_frequencies_at_gamma_cm-1": [36, 58, 62, 72, 72, 77, 79, 80, 82, 87, 87, 89, 91, 92, 93, 94, 95, 100, 104, 106, 109, 114, 115, 118, 122, 124, 124, 131, 136, 144, 145, 170, 187, 200, 201, 204, 205, 213, 214, 215, 218, 219, 219, 229, 231, 231, 234, 238, 239, 240, 241, 244, 246, 248, 249, 250, 268, 268, 271, 277, 284, 288, 290, 292, 299, 299, 299, 300, 309], "highest_longitudinal_frequency_at_gamma_cm-1": 317, "frequencies_at_zone_boundary_cm-1": {"q = (0, 0, 1/2)": [26, 26, 39, 39, 56, 56, 66, 66, 75, 75, 79, 79, 86, 86, 88, 88, 90, 90, 98, 98, 106, 106, 110, 110, 110, 110, 120, 120, 123, 123, 139, 139, 155, 155, 179, 179, 201, 201, 205, 205, 214, 214, 216, 216, 219, 219, 229, 229, 233, 233, 239, 239, 240, 240, 244, 244, 256, 256, 260, 260, 277, 277, 284, 284, 289, 289, 298, 298, 300, 300, 313, 313], "q = (1/2, 0, 0)": [37, 37, 45, 45, 55, 55, 72, 72, 76, 76, 83, 83, 83, 83, 92, 92, 95, 95, 101, 101, 104, 104, 105, 105, 110, 110, 120, 120, 125, 125, 137, 137, 146, 146, 162, 162, 201, 201, 204, 204, 216, 216, 219, 219, 233, 233, 234, 234, 237, 237, 238, 238, 241, 241, 242, 242, 248, 248, 262, 262, 277, 277, 286, 286, 293, 293, 297, 297, 306, 306, 312, 312], "q = (1/2, 0, 1/2)": [38, 38, 53, 53, 55, 55, 59, 59, 76, 76, 84, 84, 89, 89, 91, 91, 97, 97, 100, 100, 102, 102, 103, 103, 115, 115, 116, 116, 128, 128, 129, 129, 156, 156, 157, 157, 201, 201, 204, 204, 217, 217, 218, 218, 232, 232, 235, 235, 240, 240, 240, 240, 240, 240, 240, 240, 248, 248, 258, 258, 278, 278, 284, 284, 295, 295, 295, 295, 306, 306, 312, 312], "q = (0, 1/2, 1/2)": [73, 73, 75, 75, 90, 90, 94, 94, 96, 96, 98, 98, 101, 101, 103, 103, 106, 106, 108, 108, 111, 111, 114, 114, 117, 117, 131, 131, 148, 148, 165, 165, 167, 167, 184, 184, 212, 212, 218, 218, 227, 227, 230, 230, 238, 238, 240, 240, 243, 243, 249, 249, 252, 252, 252, 252, 260, 260, 265, 265, 271, 271, 273, 273, 283, 283, 286, 286, 293, 293, 295, 295], "q = (1/2, 1/2, 0)": [73, 73, 73, 73, 92, 92, 92, 92, 98, 98, 98, 98, 105, 105, 105, 105, 109, 109, 109, 109, 110, 110, 110, 110, 129, 129, 129, 129, 150, 150, 150, 150, 176, 176, 176, 176, 215, 215, 215, 215, 228, 228, 228, 228, 240, 240, 240, 240, 246, 246, 246, 246, 256, 256, 256, 256, 261, 261, 261, 261, 269, 269, 269, 269, 289, 289, 289, 289, 292, 292, 292, 292], "q = (1/2, 1/2, 1/2)": [73, 73, 73, 73, 92, 92, 92, 92, 99, 99, 99, 99, 105, 105, 105, 105, 107, 107, 107, 107, 111, 111, 111, 111, 130, 130, 130, 130, 150, 150, 150, 150, 176, 176, 176, 176, 214, 214, 214, 214, 227, 227, 227, 227, 240, 240, 240, 240, 247, 247, 247, 247, 256, 256, 256, 256, 261, 261, 261, 261, 271, 271, 271, 271, 288, 288, 288, 288, 292, 292, 292, 292], "q = (0, 1/2, 0)": [74, 74, 75, 75, 92, 92, 93, 93, 95, 95, 96, 96, 101, 101, 104, 104, 106, 106, 107, 107, 112, 112, 112, 112, 117, 117, 137, 137, 138, 138, 167, 167, 174, 174, 180, 180, 212, 212, 217, 217, 227, 227, 233, 233, 235, 235, 239, 239, 243, 243, 248, 248, 251, 251, 254, 254, 263, 263, 266, 266, 268, 268, 270, 270, 285, 285, 286, 286, 293, 293, 295, 295]}, "dispersion_cm-1": {"(ζ, 0, 0)": {"ζ = 0": [0, 0, 0, 36, 58, 62, 72, 74, 77, 79, 80, 82, 87, 87, 89, 91, 93, 93, 94, 95, 100, 104, 106, 109, 114, 115, 122, 123, 124, 126, 132, 136, 144, 145, 170, 187, 200, 201, 204, 205, 214, 215, 218, 219, 219, 229, 230, 231, 233, 238, 239, 240, 241, 244, 246, 247, 249, 250, 261, 268, 271, 277, 284, 285, 290, 292, 299, 299, 299, 300, 309, 317], "ζ = 1/4*": [18, 24, 36, 50, 61, 63, 65, 68, 69, 78, 82, 85, 86, 87, 89, 90, 93, 96, 97, 99, 102, 103, 104, 108, 112, 117, 119, 122, 122, 128, 132, 136, 142, 150, 162, 179, 200, 201, 204, 205, 215, 217, 219, 219, 224, 231, 231, 233, 235, 238, 239, 240, 241, 241, 245, 246, 247, 249, 259, 267, 272, 281, 283, 287, 289, 291, 298, 301, 303, 304, 308, 316], "ζ = 1/2": [37, 37, 45, 45, 55, 55, 72, 72, 76, 76, 83, 83, 83, 83, 92, 92, 95, 95, 101, 101, 104, 104, 105, 105, 110, 110, 120, 120, 125, 125, 137, 137, 146, 146, 162, 162, 201, 201, 204, 204, 216, 216, 219, 219, 233, 233, 234, 234, 237, 237, 238, 238, 241, 241, 242, 242, 248, 248, 262, 262, 277, 277, 286, 286, 293, 293, 297, 297, 306, 306, 312, 312]}, "(0, ζ, 0)": {"ζ = 0": [0, 0, 0, 36, 58, 62, 72, 72, 77, 79, 80, 82, 87, 87, 89, 91, 93, 93, 94, 95, 100, 104, 106, 109, 114, 115, 118, 122, 123, 124, 131, 136, 144, 145, 170, 187, 200, 204, 205, 211, 213, 214, 215, 219, 219, 229, 231, 231, 233, 238, 239, 240, 241, 244, 246, 248, 249, 250, 268, 268, 271, 277, 284, 288, 290, 292, 299, 299, 299, 300, 306, 309], "ζ = 1/4*": [60, 65, 67, 73, 73, 78, 79, 80, 85, 87, 91, 92, 94, 94, 101, 104, 109, 109, 109, 111, 113, 115, 117, 117, 122, 127, 128, 131, 134, 135, 140, 141, 144, 153, 170, 178, 209, 213, 216, 217, 223, 224, 225, 226, 229, 233, 233, 234, 240, 241, 246, 247, 247, 251, 256, 256, 258, 259, 263, 264, 270, 273, 274, 278, 280, 282, 288, 288, 291, 292, 292, 301], "ζ = 1/2": [74, 74, 75, 75, 92, 92, 93, 93, 95, 95, 96, 96, 101, 101, 104, 104, 106, 106, 107, 107, 112, 112, 112, 112, 117, 117, 137, 137, 138, 138, 167, 167, 174, 174, 180, 180, 212, 212, 217, 217, 227, 227, 233, 233, 235, 235, 239, 239, 243, 243, 248, 248, 251, 251, 254, 254, 263, 263, 266, 266, 268, 268, 270, 270, 285, 285, 286, 286, 293, 293, 295, 295]}, "(0, 0, ζ)": {"ζ = 0": [0, 0, 0, 36, 58, 62, 72, 72, 77, 79, 80, 82, 87, 87, 89, 91, 93, 93, 94, 95, 100, 104, 106, 109, 114, 118, 118, 122, 123, 124, 131, 136, 145, 167, 170, 187, 200, 201, 204, 205, 213, 214, 215, 218, 219, 219, 229, 231, 231, 233, 238, 239, 240, 241, 244, 247, 248, 250, 268, 268, 271, 273, 284, 285, 288, 292, 298, 299, 299, 300, 309, 316], "ζ = 1/4*": [14, 20, 29, 34, 54, 60, 69, 73, 78, 78, 80, 82, 83, 85, 88, 89, 91, 92, 95, 100, 101, 105, 107, 108, 113, 117, 120, 121, 122, 123, 133, 143, 144, 164, 173, 185, 200, 201, 204, 205, 213, 215, 215, 218, 219, 219, 229, 230, 232, 233, 238, 239, 240, 241, 244, 245, 251, 253, 263, 264, 275, 275, 284, 285, 288, 291, 298, 299, 299, 300, 310, 315], "ζ = 1/2": [26, 26, 39, 39, 56, 56, 66, 66, 75, 75, 79, 79, 86, 86, 88, 88, 90, 90, 98, 98, 106, 106, 110, 110, 110, 110, 120, 120, 123, 123, 139, 139, 155, 155, 179, 179, 201, 201, 205, 205, 214, 214, 216, 216, 219, 219, 229, 229, 233, 233, 239, 239, 240, 240, 244, 244, 256, 256, 260, 260, 277, 277, 284, 284, 289, 289, 298, 298, 300, 300, 313, 313]}}, "density_of_states": {"bin_width_cm-1": 20, "percent_of_modes": [0, 1, 2, 7, 11, 15, 7, 4, 4, 0, 7, 11, 12, 8, 11, 1]}, "mean_frequency_cm-1": 181, "mean_frequency_by_element_cm-1": {"Sr": 107, "Y": 151, "Cu": 120, "S": 235}, "debye_temperature_of_the_mean_frequency_K": 347, "widest_gap_cm-1": 13, "branch_groups": [{"branches": 36, "range_cm-1": [0, 187], "kinetic_energy_percent": {"Sr": 32, "Cu": 29, "Y": 26, "S": 13}}, {"branches": 36, "range_cm-1": [200, 317], "kinetic_energy_percent": {"S": 87}}], "zero_point_energy_meV_per_atom": 33.6, "vibrational_free_energy_meV_per_atom": {"50 K": 33, "100 K": 30, "200 K": 12, "298 K": -17, "600 K": -146, "1000 K": -377}, "vibrational_entropy_J_per_K_mol_atoms": {"50 K": 3.1, "100 K": 10.4, "200 K": 23.2, "298 K": 32.1, "600 K": 48.9, "1000 K": 61.5}, "isochoric_heat_capacity_J_per_K_mol_atoms": {"50 K": 6.6, "100 K": 14.8, "200 K": 21.3, "298 K": 23.2, "600 K": 24.5, "1000 K": 24.8}, "isochoric_specific_heat_at_298_K_J_per_g_K": 0.414, "mean_on_site_force_constant_N_per_m": {"Sr": 67, "Y": 139, "Cu": 65, "S": 111}, "rms_displacement_along_one_axis_at_298_K_Å": {"Sr": 0.103, "Y": 0.082, "Cu": 0.11, "S": 0.087}, "rms_displacement_along_one_axis_at_0_K_Å": {"Sr": 0.045, "Y": 0.039, "Cu": 0.051, "S": 0.05}, "rms_displacement_by_axis_at_298_K_Å": {"Sr": {"a": 0.126, "b": 0.084, "c": 0.095}, "Y": {"a": 0.08, "b": 0.075, "c": 0.091}, "Cu": {"a": 0.102, "b": 0.116, "c": 0.111}, "S": {"a": 0.091, "b": 0.083, "c": 0.088}}}, "structure": {"cell": {"a": 10.267, "b": 3.932, "c": 12.987}, "sites": [["Sr", "4c", 0.2247, 0.25, 0.0018], ["Y", "4c", 0.4832, 0.25, 0.7584], ["Cu", "4c", 0.2659, 0.25, 0.2767], ["S", "4c", 0.0921, 0.25, 0.3903], ["S", "4c", 0.237, 0.25, 0.6741], ["S", "4c", 0.4495, 0.25, 0.3812]], "relaxed_in": "r²SCAN", "starting_structure": "a guess, made by putting other elements into another crystal's structure, and relaxing or resizing it with learned potentials"}, "ground_state": {"method": "r²SCAN", "program": "dft", "energy_above_hull_meV_per_atom": 0, "magnetic_order": "none"}, "notes_on_the_results": {"notes": ["The zone's boundary is listed only where a wave doubles the cell. The softest mode there has 28% of its kinetic energy on S, 27% on Y, 26% on Sr and 19% on Cu, and moves the atoms mostly along a."]}, "run_times": {"this_property": ["r²SCAN single point (24 atoms, 48 k-points): 50 s on 4 vCPUs (Intel Xeon).", "r²SCAN single point, 98 runs: from 11 s (24 atoms, 48 k-points) to 1.7 min (48 atoms, 24 k-points) on 16 vCPUs, summing to 75 min.", "r²SCAN DFPT permittivity and Born charges with their ground state (24 atoms, 40 k-points, further k-points of its own for the field's response): 94 s on 16 vCPUs (Intel Xeon).", "phonopy, phonon spectrum and thermal properties from given force constants (24 atoms): 3 s on 4 vCPUs (AMD EPYC).", "phonopy, phonon density of states from given force constants (24 atoms): 2 s on 4 vCPUs (AMD EPYC).", "phonopy, phonon dispersion from given force constants (24 atoms): 2 s on 4 vCPUs (AMD EPYC).", "Together these used 20 vCPU-hours."]}}